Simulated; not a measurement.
{"subject": "a clean grain boundary", "material": "RhAl (CsCl type)", "boundary": "Σ29 (520)[001] symmetric tilt boundary", "method": "Plane-wave PAW DFT in our DFT code, at 0 K, without vibrations or spin–orbit coupling. The cell is a periodic bicrystal of 96 atoms, with two equivalent boundaries about 14 Å apart. r²SCAN relaxed its atoms (to 0.01 eV/Å, from a shaken start in place of the program's test for saddles) and its third vector, with the other two held at r²SCAN's bulk lattice. The boundary's energy is the bicrystal's excess over the perfect crystal, on the same k-points in the plane. The work of separation is the energy to part one boundary into two faces in the same repeat, so it has no plastic work and no larger reconstruction. The faces are as the cut leaves them, and may keep part of the boundary. r²SCAN relaxed the faces on a coarser mesh, and their energy is on the bicrystal's. The values in PBEsol and RPBE are single points on r²SCAN's structures, scaled evenly to each method's own bulk volume. The bicrystal's mesh has 80 k-points, a Gaussian smearing of 0.15 eV is extrapolated to none, and the smooth cutoff's middle is 450 eV in r²SCAN, 450 eV in PBEsol and 450 eV in RPBE. The search for lower electronic states was on for these energies.", "search": "Potentials only proposed the structures. 371 trials, many with annealing, varied the grains' slide and the boundary's number of atoms, in repeats of up to 2 coincidence cells, at the crystal's own composition. Most ran on the learned potential NEP89, and the learned potential PET-MAD ranked the best. The first two searches, which were independent, ended on the same energy. r²SCAN relaxed 5 candidates, and this is the lowest that ended soundly, or the simplest within 0.003 J/m² plus 0.7% of it. The cut is the weakest that the potential found among 74 flat and wavy ones, with the two weakest compared in r²SCAN.", "lab_check": "Our energies of conducting compounds' boundaries have no lab check, as we found no usable measurement.", "our_tests": "These are of samples from all our crystals. Of 62 boundaries searched again, about three times as long and from other seeds, 4 fell by 3 to 5% in energy and no other by over 1%. In 30, grains 1.7 times as thick changed the energy by 1.3% on average (at most 6.5%), and the excess volume by 0.03 Å (10% of its mean). Relaxing 13 again, with no symmetry and the program's own tolerances and test for saddles, left 12 within 0.5%, while one grain of the other transformed. On six, VASP's r²SCAN was within 3% of our DFT code's in the work of separation, and in the energy within 4%, or 0.003 J/m² for a twin of 0.02.", "doubts": ["Its work of separation is an upper bound, as a larger repeat or a further search may find a weaker cut."], "geometry": {"relation": "The upper grain is the lower one turned by 180° about the boundary's normal.", "disorientation_deg": 43.6, "lower_grain's_directions": {"x": "[001]", "y": "[2-50]"}, "r²SCAN_lattice_constants_A": [2.979, 2.979, 2.979], "in_series": ["symmetric tilt about [001], at 43.6° (the tilt angle, which is 0° on (100))"]}, "boundary_energy_J_m2": {"r²SCAN": 1.643, "PBEsol": 1.604, "RPBE": 1.398}, "work_of_separation_J_m2": {"r²SCAN": 3.25, "PBEsol": 3.49, "RPBE": 2.68}, "agreement": "The methods agree on the sign of the boundary's energy, and span 15% of r²SCAN's value. The methods agree on the sign of the work of separation, and span 25% of r²SCAN's value.", "r²SCAN_form": {"about": "A bond joins unlike atoms within 3.22 Å, so any between like atoms go uncounted. An atom is disturbed if its nearest shells, of twelve or more atoms, lie, as a root mean square, over a tenth of the shortest bond from their places in either grain. A hole's radius is the distance from its middle to the nearest nucleus. Counts are for one boundary.", "excess_volume_A3_per_A2": 0.51, "repeat_in_coincidence_cells": 1, "repeat's_area_A2": 47.8, "the_boundary's_plane_is": "no mirror or glide plane", "disturbed_atoms_per_nm2": 39.8, "net_bonds_missing_per_nm2": 16.7, "bonds_cut_in_separation_per_nm2": 25.1, "shortest_distances_A": {"bicrystal": {"Al–Al": 2.59, "Al–Rh": 2.44, "Rh–Rh": 2.56}, "bulk": {"Al–Al": 2.98, "Al–Rh": 2.58, "Rh–Rh": 2.98}}, "roomiest_hole's_radius_A": {"bicrystal": 2.22, "bulk": 1.67}}, "r²SCAN_sites": {"about": "The 12 most disturbed of the boundary's unlike sites, and then the bulk's.", "columns": ["element", "height_over_the_boundary_A", "in_each_repeat", "bonds", "shortest_bond_A", "mean_bond_A", "voronoi_volume_A3", "bader_charge_e"], "rows": [["Rh", -0.41, 1, 6, 2.52, 2.54, 14.4, -1.99], ["Al", -0.47, 1, 8, 2.62, 2.72, 15.9, 1.79], ["Al", 0.85, 1, 6, 2.59, 2.64, 15.8, 1.76], ["Al", -0.38, 1, 6, 2.45, 2.49, 13.2, 1.93], ["Rh", 0.82, 1, 6, 2.46, 2.54, 13.8, -1.88], ["Al", -0.65, 1, 8, 2.55, 2.78, 16.5, 1.78], ["Rh", 1.12, 1, 8, 2.49, 2.64, 14.5, -2.21], ["Rh", -1.73, 1, 6, 2.44, 2.57, 14.1, -1.61], ["Rh", -0.96, 1, 8, 2.53, 2.6, 14.4, -2.36], ["Al", -1.89, 1, 6, 2.5, 2.54, 14.7, 1.97], ["Al", 2.13, 1, 6, 2.51, 2.57, 14.5, 2.01], ["Al", 1.43, 1, 8, 2.54, 2.58, 13.8, 2.05], ["Rh", "bulk", null, 8, 2.58, 2.58, 13.2, -2.15], ["Al", "bulk", null, 8, 2.58, 2.58, 13.2, 2.15]]}, "r²SCAN_other_forms": [{"repeat_in_coincidence_cells": 2, "boundary_energy_J_m2": 1.754, "excess_volume_A3_per_A2": 0.53}, {"repeat_in_coincidence_cells": 2, "boundary_energy_J_m2": 1.774, "excess_volume_A3_per_A2": 0.53}], "r²SCAN_structure": {"about": "The relaxed bicrystal, in Cartesian Å. One boundary lies at z = 13.78, and the other at about 0.", "cell": [[2.979, 0.0, 0.0], [0.0, 16.04, 0.0], [0.0, 0.0, 27.562]], "atoms": ["Rh 0.00 2.32 0.82", "Al 1.49 13.49 0.85", "Rh 0.00 8.89 1.12", "Al 1.49 4.29 1.43", "Rh 0.00 15.52 1.60", "Al 1.49 10.84 2.13", "Rh 0.00 6.18 2.32", "Al 1.49 1.43 2.55", "Rh 0.00 12.78 2.85", "Al 1.49 8.07 3.07", "Rh 0.00 3.41 3.46", "Al 1.49 14.77 3.58", "Rh 0.00 10.02 3.98", "Al 1.49 5.37 4.18", "Rh 0.00 0.65 4.50", "Al 1.49 12.00 4.80", "Rh 0.00 7.31 5.09", "Al 1.49 2.61 5.33", "Rh 0.00 13.94 5.59", "Al 1.49 9.22 5.92", "Rh 0.00 4.57 6.18", "Al 1.49 15.88 6.42", "Rh 0.00 11.16 6.72", "Al 1.49 6.49 7.02", "Rh 0.00 1.79 7.26", "Al 1.49 13.11 7.52", "Rh 0.00 8.43 7.87", "Al 1.49 3.75 8.09", "Rh 0.00 15.07 8.33", "Al 1.49 10.35 8.75", "Rh 0.00 5.69 8.97", "Al 1.49 0.95 9.21", "Rh 0.00 12.30 9.42", "Al 1.49 7.66 9.83", "Rh 0.00 2.91 9.99", "Al 1.49 14.26 10.27", "Rh 0.00 9.56 10.70", "Al 1.49 4.84 10.89", "Rh 0.00 0.16 11.16", "Al 1.49 11.54 11.46", "Rh 0.00 6.87 11.74", "Al 1.49 2.03 11.90", "Rh 0.00 13.51 12.05", "Rh 0.00 3.88 12.82", "Al 1.49 8.79 13.13", "Al 1.49 15.44 13.31", "Rh 0.00 10.84 13.37", "Al 1.49 5.84 13.40", "Rh 0.00 13.72 14.60", "Al 1.49 2.55 14.63", "Rh 0.00 7.15 14.90", "Al 1.49 11.75 15.21", "Rh 0.00 0.52 15.38", "Al 1.49 5.20 15.91", "Rh 0.00 9.86 16.10", "Al 1.49 14.61 16.34", "Rh 0.00 3.26 16.63", "Al 1.49 7.97 16.85", "Rh 0.00 12.63 17.24", "Al 1.49 1.27 17.36", "Rh 0.00 6.02 17.76", "Al 1.49 10.66 17.96", "Rh 0.00 15.39 18.29", "Al 1.49 4.04 18.58", "Rh 0.00 8.73 18.87", "Al 1.49 13.43 19.11", "Rh 0.00 2.10 19.37", "Al 1.49 6.82 19.70", "Rh 0.00 11.47 19.96", "Al 1.49 0.16 20.20", "Rh 0.00 4.88 20.50", "Al 1.49 9.55 20.80", "Rh 0.00 14.25 21.04", "Al 1.49 2.93 21.30", "Rh 0.00 7.61 21.65", "Al 1.49 12.29 21.87", "Rh 0.00 0.97 22.11", "Al 1.49 5.69 22.53", "Rh 0.00 10.35 22.75", "Al 1.49 15.09 22.99", "Rh 0.00 3.74 23.20", "Al 1.49 8.38 23.61", "Rh 0.00 13.13 23.77", "Al 1.49 1.78 24.05", "Rh 0.00 6.48 24.48", "Al 1.49 11.20 24.67", "Rh 0.00 15.88 24.94", "Al 1.49 4.50 25.24", "Rh 0.00 9.17 25.53", "Al 1.49 14.01 25.68", "Rh 0.00 2.53 25.83", "Rh 0.00 12.16 26.60", "Al 1.49 7.25 26.91", "Al 1.49 0.60 27.09", "Rh 0.00 5.20 27.15", "Al 1.49 10.20 27.18"]}, "run_times": ["search for the boundary's low forms, on the learned potential NEP89 (in LAMMPS) and the learned potential PET-MAD, 2 runs: 419 to 462 s each on 16 vCPUs (AMD EPYC).", "r²SCAN relaxation of the bulk, in our DFT code (2 atoms): 17 s on 16 vCPUs (AMD EPYC).", "r²SCAN relaxation of one form of the boundary, with single points of it and of the perfect crystal, in our DFT code, 3 runs (96 atoms): 247 to 284 s each on 16 vCPUs (AMD EPYC, Intel Xeon).", "r²SCAN relaxation of one form of the boundary, with single points of it and of the perfect crystal, in our DFT code, 2 runs (192 atoms): 318 to 423 s each on 32 vCPUs (AMD EPYC).", "r²SCAN single points of the bicrystal and the perfect crystal, in our DFT code (96 atoms): 671 s on 16 vCPUs (AMD EPYC).", "search for the weakest cut, on the learned potential PET-MAD (96 atoms): 45 s on 16 vCPUs (AMD EPYC).", "r²SCAN relaxation and single point of the cleaved cell, in our DFT code, 2 runs (96 atoms): 549 to 623 s each on 32 vCPUs (AMD EPYC).", "PBEsol relaxation of the bulk, in our DFT code (2 atoms): 13 s on 16 vCPUs (AMD EPYC).", "PBEsol single points of the bicrystal and the perfect crystal, in our DFT code (96 atoms): 238 s on 16 vCPUs (AMD EPYC).", "PBEsol single point of the cleaved cell, in our DFT code (96 atoms): 383 s on 32 vCPUs (Intel Xeon).", "RPBE relaxation of the bulk, in our DFT code (2 atoms): 14 s on 16 vCPUs (AMD EPYC).", "RPBE single points of the bicrystal and the perfect crystal, in our DFT code (96 atoms): 273 s on 16 vCPUs (AMD EPYC).", "RPBE single point of the cleaved cell, in our DFT code (96 atoms): 300 s on 32 vCPUs (AMD EPYC).", "r²SCAN single points of the bicrystal and the perfect crystal, in our DFT code, 2 runs (192 atoms): 1,167 to 1,358 s each on 32 vCPUs (AMD EPYC)."]}